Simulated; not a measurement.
{"property": "ideal shear strength", "host": "Os", "host_structure": "hcp", "load": "shear on (0 0 0 1) along [2 -1 -1 0]", "series": ["Ideal strengths of hcp Os", "The ideal strength of hcp crystals in shear on (0 0 0 1) along [2 -1 -1 0]"], "definition": "The crystal's (0 0 0 1) planes, whose normal is z, are sheared evenly towards [2 -1 -1 0], which is x, with its atoms and the other five stresses relaxed. The ideal strength is the first peak of the true stress against the engineering strain, along a path that keeps the cell's periodicity and the symmetry that the load leaves. It is an upper bound for a crystal with no defects, and real ones usually fail far below it.", "method": "r²SCAN, PBEsol and RPBE each relaxed the crystal and followed its own path, in VASP 6.6.1 (a patched build), in a cell of 2 atoms with 13,122 k-points and Methfessel–Paxton smearing of 0.16 eV. All values are from plane waves to 600 eV and the PAW dataset Os_sv_GW. Stresses were corrected for the basis's Pulay stress. An optimiser of ours relaxed whatever the load's symmetry leaves free, until what was left should change the stress by about 1% or 0.02 GPa, though a point, even the peak, can be some 6% high where the crystal is about to give way. The highest point was then nudged, within that symmetry, and relaxed again more tightly. A fall of under 2% or 0.12 GPa isn't counted as a peak. The peak is the highest calculated point, so its strain can be off by half a step, and its stress can be about 2% low. The runs had no spin, and at the highest stress a start from parallel moments found no lower state. r²SCAN's path was tested near its highest stress, and further back if it was unstable there. The test took the phonons by finite displacements (Phonopy), at the 12 wavevectors of a supercell of 24 atoms with 250 k-points, and long waves in every direction from the elastic constants under that stress. It misses instabilities at other wavevectors, and any that has healed by that strain. Wavevectors are in the conventional cell's reciprocal vectors. There is no spin–orbit coupling, zero-point motion or temperature.", "known_errors": "On the cases calculated so far, the main method missed its check against published measurements, most of them taken from abstracts or at second hand: a crystal's lowest limit in shear differed from the stress at an indenter's first pop-in by 38% (1.9 GPa) at the median of 22 crystals, and was the higher in 12, and the order was right in 83% of the pairs whose measurements differ by over 30%. In a sample of cases, a finer k-mesh with less smearing moved most peaks by under 1%, but several metals' by up to 7%. Where a curve pauses, the mesh can also decide whether that pause counts as the first peak, and so change the value severalfold. Single points in a second code, our DFT code, on the same structures gave most peak stresses within 2%, and all over 1 GPa within 6%. A metal's first slope is less certain than its peak. ", "peak_stress_GPa": {"r2SCAN": 27.6, "PBEsol": 27.6, "RPBE": 24.7}, "agreement": "The methods span 2.9 GPa, or 11% of their mean size.", "strain_at_the_peak_percent": {"r2SCAN": 15.6, "PBEsol": 15.4, "RPBE": 15.4}, "how_the_path_ends": {"r2SCAN, PBEsol and RPBE": "The stress passes through a smooth peak."}, "earlier_instability": "In r²SCAN the path becomes unstable at about 8.4% strain and 20.6 GPa, which is 75% of its highest stress, by a soft phonon at q = (0, 0.5, 0). Beyond that the crystal would leave this path. It may fail there, or turn into a less symmetric form that carries more, which wasn't followed.", "peak_stress_over_modulus_under_this_load_r2SCAN": 0.1, "unstrained_crystal": {"space_group": "P6_3/mmc (194)", "conventional_cell_to_which_the_indices_refer": {"r2SCAN": {"a_ang": 2.738, "c_ang": 4.316, "gamma": 120.0}, "PBEsol": {"a_ang": 2.729, "c_ang": 4.308, "gamma": 120.0}, "RPBE": {"a_ang": 2.765, "c_ang": 4.361, "gamma": 120.0}}, "modulus_under_this_load_from_the_elastic_constants_r2SCAN_GPa": 277, "the_same_from_a_parabola_through_the_path's_first_three_points_r2SCAN_GPa": 279, "structure_r2SCAN": {"cell_ang": [[2.738, 0.0, 0.0], [-1.369, 2.371, 0.0], [0.0, 0.0, 4.316]], "atoms_ang": ["Os 0.000 1.581 1.079", "Os 1.369 0.790 3.237"]}}, "path_r2SCAN": {"columns": ["strain_percent", "stress_GPa", "energy_meV_per_atom", "volume_change_percent", "strain_along_z_percent", "the_Os–Os_bond_that_stretches_most_ang"], "rows": ["0.0 | 0.0 | 0.0 | 0.0 | 0.0 | 2.675", "1.4 | 3.86 | 2.4 | 0.0 | 0.0 | 2.691", "3.5 | 9.51 | 14.7 | 0.1 | 0.1 | 2.718", "7.0 | 18.0 | 57.2 | 0.3 | 0.4 | 2.767", "10.5 | 24.3 | 122.5 | 0.7 | 1.0 | 2.823", "12.2 | 26.2 | 161.2 | 0.9 | 1.2 | 2.854", "14.0 | 27.3 | 202.2 | 1.1 | 1.5 | 2.886", "15.6 | 27.6 | 239.6 | 1.3 | 1.8 | 2.916", "17.5 | 27.1 | 286.0 | 1.6 | 2.2 | 2.956", "21.0 | 22.9 | 363.3 | 2.1 | 3.1 | 3.036"]}, "tests_of_stability_r2SCAN": {"columns": ["strain_percent", "lowest_phonon", "stiffness_of_the_softest_long_wave_GPa"], "rows": ["7.0 | 1.92 THz at q = (0, 0.5, 0) | 206.6", "10.5 | 2.29i THz at q = (0, 0.5, 0) | 133.0", "14.0 | 3.69i THz at q = (0, 0.5, 0) | 36.1"]}, "path_PBEsol_strain_percent_and_stress_GPa": "0.0 0.0; 1.4 3.88; 3.5 9.55; 7.0 18.0; 10.5 24.4; 12.2 26.3; 14.0 27.4; 15.4 27.6; 17.5 27.1; 21.0 22.6", "path_RPBE_strain_percent_and_stress_GPa": "0.0 0.0; 1.4 3.49; 3.5 8.6; 7.0 16.2; 10.5 21.9; 12.2 23.5; 14.0 24.5; 15.4 24.7; 17.5 24.1; 21.0 20.2", "at_the_highest_stress_r2SCAN": {"space_group": "C2/c (15)", "stresses_xx_yy_zz_yz_xz_xy_GPa_tension_positive": [-0.01, -0.01, -0.04, 0.0, 27.6, 0.0], "bonds_in_the_cell_with_their_lengths_unstrained_and_here_ang": ["2 Os–Os: 2.68 to 2.92", "6 Os–Os: 2.74 to 2.73", "2 Os–Os: 2.68 to 2.67", "2 Os–Os: 2.68 to 2.58"], "structure": {"cell_ang": [[2.73, 0.0, 0.0], [-1.365, 2.367, 0.0], [0.672, 0.0, 4.395]], "atoms_ang": ["Os 0.168 1.625 1.099", "Os 1.869 0.742 3.297"]}}, "run_times": ["r²SCAN relaxation of the crystal, in VASP (2 atoms): 495 s on 16 vCPUs (AMD EPYC).", "r²SCAN relaxations along the path, in VASP, 3 runs (2 atoms): 1,565 to 1,803 s each on 16 vCPUs (AMD EPYC).", "r²SCAN single point at the peak, and a trial of moments, in VASP (2 atoms): 3,062 s on 16 vCPUs (AMD EPYC).", "r²SCAN phonons and stiffness of the unstrained crystal, in VASP (36 atoms): 4,980 s on 32 vCPUs (Intel Xeon).", "r²SCAN phonons and stiffness of the strained crystal, in VASP, 3 runs (24 atoms): 5,998 to 7,094 s each on 32 vCPUs (AMD EPYC).", "PBEsol relaxation of the crystal, in VASP (2 atoms): 101 s on 16 vCPUs (AMD EPYC).", "PBEsol relaxations along the path, in VASP (2 atoms): 1,201 s on 16 vCPUs (AMD EPYC).", "RPBE relaxation of the crystal, in VASP (2 atoms): 75 s on 16 vCPUs (AMD EPYC).", "RPBE relaxations along the path, in VASP, 2 runs (2 atoms): 412 to 1,225 s each on 16 vCPUs (AMD EPYC)."]}